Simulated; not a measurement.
{"property": "segregation of a dopant, solute or vacancy to a planar fault", "host": "InSb", "host_structure": "zinc-blende", "fault": "intrinsic stacking fault on (1 1 1)", "guest": "Be on a site of In, at a charge of −1", "series": ["Guests on sites of In at the intrinsic stacking fault on (1 1 1) in zinc-blende InSb"], "definition": "A segregation energy is that of the cell with the guest at a site, less that with it at the reference, 8.1 Å from the fault's middle. A negative one means that the fault binds the guest. The cell has a uniform background of opposite charge, and no free carriers. The record is for this charge alone, which needn't be the stable one. The fault is polar: in r²SCAN an electron's potential energy steps by +0.004 eV across it, as the height rises towards the cation face. So a negative guest lies 0.004 eV higher anywhere above the fault, until free carriers screen the step. Its energies are shifted to count from the crystal on the other side, with the repeated cell's own field taken out. Every method takes r²SCAN's step, so they agree more than they otherwise would. ", "method": "r²SCAN in VASP 6.6.1, with plane waves and PAW, in a fixed periodic cell of 120 sites, in which the faults lie 19 Å apart and the guest 16.1 Å from its images. The learned potential PET-MAD, which knows no charge, relaxed 20 starts, with the guest or its neighbours pushed off each site. r²SCAN relaxed every atom, from each ideal site, shaken and without symmetry. It took the PAW files Sb_GW, In and Be, and our own optimiser moved the atoms. Any Bader charges are critic2's, on VASP's grid, and any moments are within the PAW spheres. The plane waves had a cutoff of 350 eV, with Gaussian smearing of 0.01 eV, and energies are taken to zero width. The k-mesh was 2×2×1, shifted off Γ. Each final structure was run with and without spin, unless it had closed shells and a gap of over 0.4 eV, and the lower state kept. HSE06 and PBEsol repeated the main sites as single points on r²SCAN's structures, at 350 and 350 eV. The structures were scaled by 0.996 for PBEsol, which brings the pure host to that functional's own volume. HSE06 began from r²SCAN's spin, at the one k-point (¼, ¼, ¼) and with a coarser grid for the orbitals, and its energies add r²SCAN's change from those to its own mesh and grid. There is no spin–orbit coupling, and no vibration or temperature. Neighbours are listed out to 3.47 Å, or to 1.22 times the nearest one's distance if that is more. The clean fault's and the perfect crystal's values are from smaller cells, with their own meshes and cutoffs. VASP's warning BRMIX is harmless where it comes from starting a charged cell with neutral atoms' densities.", "known_errors": "No segregation energy has been checked against a measurement. Wider or longer cells moved ten guests' energies by 0.003 eV (3%) on average, and at most by 0.019. A search with about three times the starts, and harder shakes, changed one of 32 cases drawn at random by over 0.01 eV: an interstitial H, by 0.08. None of those guests had a lone pair. Any checks and tests that are quoted were made in another program, our DFT code, on like cells. On 33 cases in semiconductors, the two programs' segregation energies differed on average by 0.005 eV (2%) in r²SCAN and 0.004 (2%) in HSE06, and at most by 0.04 of 1.5 eV.", "segregation_energy_on_the_site_nearest_the_fault's_middle_eV": {"r2SCAN": 0.058, "HSE06": 0.051, "PBEsol": 0.053}, "agreement": "The methods agree on the sign. They span 0.007, or 13% of their mean size.", "lowest_site_near_the_fault": {"height_ang": 4.28, "segregation_energy_eV": {"r2SCAN": 0.02, "HSE06": 0.017, "PBEsol": 0.016}}, "sites": [{"height_ang": 0.48, "segregation_energy_eV": {"r2SCAN": 0.058, "HSE06": 0.051, "PBEsol": 0.053}, "r2SCAN": {"without_the_guest": {"stacking": "hexagonal", "neighbours_ang": "3 Sb at 2.844, 1 Sb at 2.854"}, "neighbours_ang": "3 Sb at 2.528, 1 Sb at 2.552", "move_off_the_site_ang": 0.01, "bader_charge_e": 1.4, "gap_on_a_mesh_that_misses_the_band_edges_eV": 1.19}}, {"height_ang": -3.33, "segregation_energy_eV": {"r2SCAN": 0.045, "HSE06": 0.038, "PBEsol": 0.044}, "r2SCAN": {"without_the_guest": {"stacking": "hexagonal", "neighbours_ang": "3 Sb at 2.843, 1 Sb at 2.855"}, "neighbours_ang": "3 Sb at 2.527, 1 Sb at 2.554", "move_off_the_site_ang": 0.0, "bader_charge_e": 1.4, "gap_on_a_mesh_that_misses_the_band_edges_eV": 1.2}}, {"height_ang": 4.28, "segregation_energy_eV": {"r2SCAN": 0.02, "HSE06": 0.017, "PBEsol": 0.016}, "r2SCAN": {"without_the_guest": {"stacking": "cubic", "neighbours_ang": "4 Sb at 2.843"}, "neighbours_ang": "4 Sb at 2.528", "move_off_the_site_ang": 0.0, "bader_charge_e": 1.4, "gap_on_a_mesh_that_misses_the_band_edges_eV": 1.21}}, {"height_ang": -7.12, "segregation_energy_eV": {"r2SCAN": 0.01}, "r2SCAN": {"without_the_guest": {"stacking": "cubic", "neighbours_ang": "4 Sb at 2.842"}, "neighbours_ang": "4 Sb at 2.528", "move_off_the_site_ang": 0.0, "bader_charge_e": 1.4, "gap_on_a_mesh_that_misses_the_band_edges_eV": 1.23}}, {"height_ang": 8.07, "role": "the reference", "stands_at_eV": 0.004, "r2SCAN": {"without_the_guest": {"stacking": "cubic", "neighbours_ang": "4 Sb at 2.842"}, "neighbours_ang": "2 Sb at 2.526, 2 Sb at 2.529", "move_off_the_site_ang": 0.01, "bader_charge_e": 1.4, "gap_on_a_mesh_that_misses_the_band_edges_eV": 1.24}}], "clean_fault_r2SCAN": {"energy_mJ_per_m2": 34.8, "expansion_along_the_normal_ang": 0.02, "volume_for_each_site_ang3": 35.42}, "perfect_crystal_r2SCAN": {"space_group": "F-43m (216)", "unstrained_cell_to_which_the_indices_refer": {"a_ang": 6.566, "b_ang": 6.566, "c_ang": 6.566, "alpha": 90.0, "beta": 90.0, "gamma": 90.0}, "bulk_modulus_at_fixed_shape_and_sites_GPa": 43, "unstrained_gap_on_its_own_denser_mesh_eV": 0.0}, "structures_r2SCAN": {"about": "The atoms are those nearest the guest, in Å from it, with z along the fault's normal.", "cell_ang": [[13.928, -8.041, 0.0], [0.0, 16.083, 0.0], [0.0, 0.0, 18.974]], "at_a_height_of_0.48_ang": ["Be 0.000 0.000 0.000", "Sb -2.064 -1.193 -0.837", "Sb 0.002 2.385 -0.838", "Sb 2.067 -1.192 -0.837", "Sb 0.003 0.001 2.552", "In -2.279 -1.317 -3.686", "In 0.004 2.636 -3.686", "In 2.286 -1.317 -3.686", "In -4.533 -0.020 -0.009", "In -2.283 -3.918 -0.009", "In -2.248 3.938 -0.010", "In 2.252 3.937 -0.010", "In 4.537 -0.021 -0.010", "In 2.288 -3.917 -0.010", "In -2.238 -1.294 3.744", "In 0.004 2.590 3.743", "In 2.246 -1.294 3.743", "Sb 0.003 0.000 -4.760"], "at_the_reference": ["Be 0.000 0.000 0.000", "Sb 0.001 -0.001 2.524", "Sb 2.068 1.192 -0.833", "Sb 0.000 -2.388 -0.833", "Sb -2.068 1.193 -0.834", "In -2.287 1.320 -3.672", "In 2.291 1.321 -3.671", "In 0.002 -2.644 -3.671", "In -2.241 -1.296 3.713", "In 0.001 2.588 3.713", "In 2.244 -1.296 3.713", "In -4.537 0.025 -0.017", "In -2.291 3.916 -0.017", "In 2.293 3.916 -0.017", "In 4.539 0.025 -0.016", "In -2.245 -3.944 -0.017", "In 2.247 -3.945 -0.017"]}, "run_times": ["r²SCAN relaxation of the perfect crystal, in VASP (2 atoms): 174 s on 16 vCPUs (AMD EPYC).", "r²SCAN relaxation of a fault, with single points of it and of the perfect crystal, in VASP, 2 runs (10 to 28 atoms): 151 to 492 s each on 32 vCPUs (Intel Xeon).", "a search of a guest's sites and forms on the learned potential PET-MAD (120 atoms): 81 s on 16 vCPUs (AMD EPYC).", "r²SCAN runs of the wide cell without a guest, in VASP, 2 runs (120 atoms): 385 to 1,441 s each on 32 vCPUs (AMD EPYC, Intel Xeon).", "r²SCAN relaxation and single point of a guest at one site, in VASP, 5 runs (120 atoms): 959 to 1,790 s each on 32 vCPUs (AMD EPYC, Intel Xeon).", "HSE06 single points on r²SCAN's structures, in VASP, 4 runs (120 atoms): 1,282 to 1,734 s each on 32 vCPUs (AMD EPYC, Intel Xeon).", "PBEsol search for the perfect crystal's volume, in VASP (2 atoms): 21 s on 16 vCPUs (Intel Xeon).", "PBEsol single points on r²SCAN's structures, in VASP, 4 runs (120 atoms): 206 to 232 s each on 32 vCPUs (AMD EPYC)."]}